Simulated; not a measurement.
{"formula": "Cd2AuGaTe4", "space_group": "I-42m", "property": "Bader charges", "method": {"name": "r²SCAN+rVV10, with Bader's analysis of the density", "program": "our DFT code", "known_error": "In our tests on over 100 crystals, our DFT code's and VASP's mean charges of an element differed by 0.01 e in the median, and by about 0.3 e at most, in perchlorates, where our DFT code's match a calculation with all the electrons."}, "notes": ["A Bader charge is not an oxidation state: in a salt it's usually smaller, and in an alloy it also counts how the atoms share the space.", "Our own script averages the atoms' charges, and gives any maximum of the density on a bond between two like atoms of a non-metal or metalloid to those atoms.", "The values leave out spin–orbit coupling.", "The remaining notes are on the crystal's structure and ground state.", "The ground state's two gaps alone don't show whether spin–orbit coupling has inverted the bands.", "Without spin–orbit coupling, a narrow gap in r²SCAN+rVV10 of a compound of Sb, Te, Hg or Tl can be too wide as well as too narrow.", "With spin–orbit coupling a gap in r²SCAN+rVV10 is usually too narrow, unless the bands are inverted, so it needn't be nearer the real one than the gap without."], "structure": {"cell": {"a": 6.36, "c": 12.644}, "sites": [["Au", "2a", 0, 0, 0], ["Cd", "4d", 0, 0.5, 0.25], ["Ga", "2b", 0, 0, 0.5], ["Te", "8i", 0.2571, 0.2571, 0.1168]], "relaxed_in": "r²SCAN+rVV10", "starting_structure": "a guess, made by putting other elements into a known structure and scaling its cell"}, "values": {"mean_charges_e": {"Cd": 0.58, "Au": -0.22, "Ga": 0.72, "Te": -0.41}, "mean_basin_volumes_Å3": {"Au": 29.9, "Cd": 24.2, "Ga": 18.3, "Te": 39.7}}, "ground_state": {"method": "r²SCAN+rVV10", "program": "our DFT code", "energy_above_hull_meV_per_atom": 42, "magnetic_order": "none"}, "run_times": {"this_property": ["Our DFT code, r²SCAN+rVV10 single point with Bader charges (8 atoms, 147 k-points): 64 s on 4 vCPUs (Intel Xeon)."]}}